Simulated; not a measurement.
{"formula": "Zr6Ni16Ga7", "space_group": "Fm-3m", "property": "Bader charges", "method": {"name": "r²SCAN, with Bader's analysis of the density", "program": "our DFT code", "known_error": "In our tests on over 100 crystals, our DFT code's and VASP's mean charges of an element differed by 0.01 e in the median, and by about 0.3 e at most, in perchlorates, where our DFT code's match a calculation with all the electrons."}, "notes": ["Sites are numbered by element in the order of the structure's list, and are given only where an element's atoms differ by 0.05 e or more.", "A Bader charge is not an oxidation state: in a salt it's usually smaller, and in an alloy it also counts how the atoms share the space.", "Our own script averages the atoms' charges, and gives any maximum of the density on a bond between two like atoms of a non-metal or metalloid to those atoms.", "Electrons between the atoms, as in an electride, count as an atom's unless the density has a maximum there."], "structure": {"cell": {"a": 11.601}, "sites": [["Zr", "24e", 0.291, 0, 0], ["Ni", "32f", 0.1206, 0.1206, 0.1206], ["Ni", "32f", 0.3306, 0.3306, 0.3306], ["Ga", "4a", 0, 0, 0], ["Ga", "24d", 0, 0.25, 0.25]], "relaxed_in": "r²SCAN", "starting_structure": "a guess, made by putting other elements into another crystal's structure, and relaxing or resizing it with learned potentials"}, "values": {"mean_charges_e": {"Zr": 1.51, "Ni": -0.57, "Ga": 0.01}, "charges_of_unlike_sites_e": {"Ni1": -0.47, "Ni2": -0.68, "Ga1": 0.18, "Ga2": -0.01}, "mean_basin_volumes_Å3": {"Zr": 14.8, "Ni": 13.3, "Ga": 12.7}}, "ground_state": {"method": "r²SCAN", "program": "our DFT code", "energy_above_hull_meV_per_atom": 0, "magnetic_order": "none"}, "run_times": {"this_property": ["Our DFT code, r²SCAN single point with Bader charges (29 atoms, 6×6×6 k-mesh): 1.9 min on 4 vCPUs (Intel Xeon)."]}}